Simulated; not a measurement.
{"series": "Diffusion of Ta in place of Ru, with one Ru vacancy, along grain boundaries of RuAl (CsCl type)", "what_changes": "the boundary", "about": "These values are gathered from the members' own records, and the series may have further members that aren't given here. A pair of members is compared in the methods that have both. The methods disagree on it if two put it in opposite orders, each by more than any stated margin, and it's otherwise too close to tell if one is within that margin. Signs are counted likewise. A percentage is null where the mean size is within the margin. Agreement between methods doesn't show that they're right.", "quantities": [{"quantity": "migration barrier in the easiest direction, in eV", "methods_and_checks": ["r²SCAN forms and saddles in the DFT code, from a learned potential's search, with the other methods as single points on those structures, scaled to their own lattices. They're at 0 K, with one defect in a small periodic cell. Each migration barrier counts from the lowest state in its own cell, so a boundary that binds the mover can have a higher one than the crystal and still carry more. A migration barrier leaves out the cost of forming the defect. Antisites weren't sought beside a guest, while one of the host's own defects stands for any small group that was found with that atom less or more. Too few measurements could be compared to pass or fail our migration barriers in conducting compounds. The mean error of r²SCAN was 1.56 eV for 3 loosely measured activation energies of guests in films of TiN (205% of their size, with all of ours too high). Such measurements disagree widely, and a film may have open gaps between its grains."]}, {"quantity": "segregation energy of the lowest state, in eV (negative where it's bound)"}, {"quantity": "migration barrier in the easiest direction less the perfect crystal's, in eV"}, {"quantity": "activation energy of that mover's dilute flux in the easiest direction less the perfect crystal's, in eV (with the segregation energy counted)"}]}